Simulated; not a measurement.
{"property": "energy of slip along a plane", "host": "TiC", "host_structure": "rock-salt", "slip": "slip by 1/2[1 -1 0] on (1 1 0)", "condition": "−2% of biaxial strain", "series": ["The slip by 1/2[1 -1 0] on (1 1 0) in rock-salt TiC, by biaxial strain"], "definition": "It's the generalised stacking-fault energy: the excess over the perfect crystal, for each unit of area, as the crystal above a plane slips on that below. Its highest value is the unstable fault energy, and isn't a dislocation's Peierls barrier. On the straight path the atoms and the cell relax only along the normal. Its second half mirrors its first. No atom relaxes along the vector, and the plane keeps its smallest cell, so a lower route may exist. The strain lies in the fault's plane, and the crystal is free along the normal.", "method": "r²SCAN, with plane waves and PAW, in a leaning periodic cell of 28 atoms with no vacuum, and one slip plane in its 22 Å. The learned potential PET-MAD mapped 121 shifts, up to 1.1 Å to either side of the straight path, in the unstrained neutral crystal. It found no route over 4% lower, and r²SCAN's top fell by under 2% when it was shaken and freed sideways. The plane waves faded out smoothly about a cutoff of 390 eV, with Gaussian smearing of 0.2 eV, and energies are taken to zero width. It was relaxed on 11×8×2 (generalised) k-points, and its energy is on 19×13×2 (generalised). The DFT code's search for lower electronic states ran on each final structure, and included magnetic ones. PBEsol, RPBE and LDA repeated the highest points as single points on r²SCAN's structures, at 390, 390 and 390 eV. The structures were scaled by 0.992 for PBEsol, 1.007 for RPBE and 0.985 for LDA, which brings the pure host to that functional's own volume. There is no spin–orbit coupling, and no vibration or temperature. Neighbours are listed out to 2.64 Å, or to 1.22 times the nearest one's distance if that is more.", "known_errors": "The energy of slip hasn't been checked against measurements. Cells half as long again moved six curves' tops by 0.3% on average. A search on a wider grid, with about four times the points, found no lower unbroken path for any of 20 curves drawn at random. The effect of strain or of carriers hasn't been checked against measurements.", "geometry_r2SCAN": {"vector_in_the_printed_cells_ang": [2.999, 0.0, 0.0], "its_length_ang": 2.999, "gap_between_the_atomic_planes_ang": 1.546}, "straight_path": {"highest_energy_mJ_per_m2": {"r2SCAN": 2614, "PBEsol": 2807, "RPBE": 2360, "LDA": 2945}, "agreement": "The methods agree on the sign. They span 585, or 22% of their mean size.", "its_share_of_the_vector": 0.5, "steepest_slope_r2SCAN_GPa": 29.35, "curve_r2SCAN": {"share_of_the_vector": [0.1, 0.2, 0.3, 0.4, 0.5], "energy_mJ_per_m2": [454, 1308, 2037, 2473, 2614], "restoring_stress_GPa": [26.04, 28.04, 19.67, 9.42, 0.0], "expansion_along_the_normal_ang": [0.06, 0.19, 0.3, 0.38, 0.41], "shortest_distance_across_the_plane_ang": ["Ti–C 2.02", "Ti–C 2.00", "Ti–C 2.01", "Ti–C 2.03", "Ti–C 2.04"]}, "at_the_highest_point_r2SCAN": {"on_the_coarser_mesh_mJ_per_m2": 2633, "nearest_inequivalent_atoms": [{"element": "Ti", "height_ang": -2.55, "neighbours_ang": "2 C at 2.121, 2 C at 2.145, 2 C at 2.156", "bader_charge_e": 1.78}, {"element": "Ti", "height_ang": -1.07, "neighbours_ang": "1 C at 2.039, 2 C at 2.077, 2 C at 2.121", "bader_charge_e": 1.74}, {"element": "C", "height_ang": 0.96, "neighbours_ang": "1 Ti at 2.039, 2 Ti at 2.121, 2 Ti at 2.145", "bader_charge_e": -1.66}, {"element": "Ti", "height_ang": 1.02, "neighbours_ang": "1 C at 2.039, 2 C at 2.077, 2 C at 2.121", "bader_charge_e": 1.74}, {"element": "C", "height_ang": 2.46, "neighbours_ang": "2 Ti at 2.077, 2 Ti at 2.121, 2 Ti at 2.202", "bader_charge_e": -1.83}, {"element": "Ti", "height_ang": 2.5, "neighbours_ang": "2 C at 2.121, 2 C at 2.145, 2 C at 2.156", "bader_charge_e": 1.78}], "cell_ang": [[2.999, 0.0, 0.0], [0.0, 4.241, 0.0], [-1.499, 0.0, 22.062]], "atoms_ang": ["Ti 0.000 0.000 0.786", "C 0.000 2.121 0.785", "Ti 1.499 2.121 2.329", "C 1.499 0.000 2.331", "Ti 0.000 0.000 3.872", "C 0.000 2.121 3.876", "Ti 1.499 2.121 5.419", "C 1.499 0.000 5.431", "Ti 0.000 0.000 6.947", "C 0.000 2.121 6.969", "Ti 1.499 2.121 8.518", "C 1.499 0.000 8.559", "Ti 0.000 0.000 9.996", "C 0.000 2.121 10.051", "Ti 0.000 2.121 12.089", "C 0.000 0.000 12.035", "Ti 1.499 0.000 13.568", "C 1.499 2.121 13.527", "Ti 0.000 2.121 15.139", "C 0.000 0.000 15.117", "Ti 1.499 0.000 16.667", "C 1.499 2.121 16.655", "Ti 0.000 2.121 18.213", "C 0.000 0.000 18.209", "Ti 1.499 0.000 19.757", "C 1.499 2.121 19.754", "Ti 0.000 2.121 21.300", "C 0.000 0.000 21.301"]}}, "perfect_crystal_r2SCAN": {"space_group": "Fm-3m (225)", "unstrained_cell_to_which_the_indices_refer": {"a_ang": 4.328, "b_ang": 4.328, "c_ang": 4.328, "alpha": 90.0, "beta": 90.0, "gamma": 90.0}, "bulk_modulus_at_fixed_shape_and_sites_GPa": 263, "stress_xx_yy_zz_GPa_tension_positive": [-12.0, -13.2, 0.0], "atoms": [{"element": "Ti", "neighbours_ang": "2 C at 2.121, 4 C at 2.154", "bader_charge_e": 1.78}, {"element": "C", "neighbours_ang": "2 Ti at 2.121, 4 Ti at 2.154", "bader_charge_e": -1.78}]}, "run_times": ["r²SCAN relaxation of the perfect crystal, in the DFT code (2 atoms): 14 s on 8 vCPUs (AMD EPYC).", "a search of paths of slip on the learned potential PET-MAD (16 atoms): 40 s on 16 vCPUs (AMD EPYC).", "r²SCAN single points of the perfect crystal, in the DFT code (28 atoms): 368 s on 8 vCPUs (Intel Xeon).", "r²SCAN relaxations and single points along a slip, in the DFT code, 6 runs (28 atoms): 159 to 376 s each on 16 vCPUs (AMD EPYC, AMD EPYC 9755).", "PBEsol search for the perfect crystal's volume, in the DFT code (2 atoms): 12 s on 8 vCPUs (AMD EPYC 9755).", "PBEsol single points on r²SCAN's structures, in the DFT code (28 atoms): 80 s on 16 vCPUs (AMD EPYC).", "RPBE search for the perfect crystal's volume, in the DFT code (2 atoms): 7 s on 8 vCPUs (AMD EPYC 9755).", "RPBE single points on r²SCAN's structures, in the DFT code (28 atoms): 205 s on 16 vCPUs (Intel Xeon).", "LDA search for the perfect crystal's volume, in the DFT code (2 atoms): 5 s on 8 vCPUs (AMD EPYC 9755).", "LDA single points on r²SCAN's structures, in the DFT code (28 atoms): 121 s on 16 vCPUs (Intel Xeon)."]}